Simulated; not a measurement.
{"formula": "TlRu2(P2O7)2", "space_group": "P-1", "property": "orbital make-up of the electronic states", "method": {"name": "r²SCAN, with Löwdin's projections of the states", "program": "our DFT code", "known_error": "In our tests on 61 crystals, our DFT code and VASP agreed within 0.05 eV on a centre and 1 point on a share nine times in ten, but another choice of orbitals often changes a share by 10 to 60% of itself, and typically moves a centre by 0.1 eV, or by 0.3 for an early metal's d and 0.7 for a metal's p."}, "notes": ["Our DFT code projects the states on free atoms' orbitals, made orthogonal by Löwdin's method, and our own script averages over energy, so counts and shares are approximate.", "A shell's centre is the mean energy of the middle 80% of its filled states, over all its element's atoms, and its marks are the means around their 10% and 90% points. Its count includes its share of the bonds, so a formally empty shell has one too.", "What a shell has below the lowest energy that is counted, as in the 2s bands of N, O and F, is left out, so its count can be short.", "Energies are from the valence-band top, and states are counted down to −12 eV, or −17 for Tl 6s. A shell may have gaps between its marks, so its centre is a mean and needn't be a level. Weight in a distant band can pull a mark far out, and the centre too.", "The shares of the highest filled and the lowest empty state are means over any states that are degenerate with them. Those within 0.3 eV can differ, since a flatter band nearby can outweigh that state.", "The rest of the states lies in shells that aren't named, such as most elements' outer s, or in no orbital, as between the atoms. Most metals' empty p shells aren't projected on, so their neighbours' counts and shares take in part of that weight.", "These states are calculated without spin–orbit coupling, which would split Tl 6p.", "The remaining notes are on the crystal's structure and ground state.", "The ground state's band edges weren't searched for again with spin–orbit coupling, so its gap with that may be too wide. The ground state's two gaps alone don't show whether spin–orbit coupling has inverted the bands.", "The magnetic orders were compared without spin–orbit coupling, which is strong on Ru, and can change which is lowest.", "r²SCAN can choose the wrong magnetic order, or give one to a crystal that really has none."], "caution": "The crystal's structure or ground state is in some doubt; see the notes after the results.", "values": {"filled_shells": {"Tl 6s": {"electrons_per_atom": 1.9, "centre_eV": -3.33, "lower_mark_eV": -6.8, "upper_mark_eV": -1.5}, "Tl 6p": {"electrons_per_atom": 0.4, "centre_eV": -5.21, "lower_mark_eV": -8.0, "upper_mark_eV": -2.4}, "Ru 4d": {"electrons_per_atom": 6.0, "centre_eV": -3.17, "lower_mark_eV": -8.2, "upper_mark_eV": -0.3}, "P 3p": {"electrons_per_atom": 1.0, "centre_eV": -7.29, "lower_mark_eV": -9.2, "upper_mark_eV": -3.9}, "O 2p": {"electrons_per_atom": 4.8, "centre_eV": -5.14, "lower_mark_eV": -8.5, "upper_mark_eV": -2.7}}, "shares_within_0.3_eV_of_the_valence_band_top_percent": {"Ru 4d": 76, "O 2p": 18, "P 3p": 2, "Tl 6s": 1, "the rest": 3}, "shares_within_0.3_eV_of_the_conduction_band_bottom_percent": {"Ru 4d": 70, "O 2p": 25, "P 3p": 1, "Tl 6s": 1, "the rest": 2}, "shares_of_the_highest_filled_state_percent": {"Ru 4d": 75, "O 2p": 21, "P 3p": 1, "Tl 6s": 1, "the rest": 2}, "shares_of_the_lowest_empty_state_percent": {"Ru 4d": 70, "O 2p": 25, "P 3p": 1, "Tl 6p": 1, "the rest": 2}}, "structure": {"cell": {"a": 4.814, "b": 7.267, "c": 7.903, "alpha": 91.07, "beta": 92.34, "gamma": 105.42}, "sites": [["Tl", "1a", 0, 0, 0], ["Ru", "1b", 0, 0, 0.5], ["Ru", "1e", 0.5, 0.5, 0], ["P", "2i", 0.0272, 0.618, 0.751], ["P", "2i", 0.383, 0.7553, 0.3098], ["O", "2i", 0.0963, 0.8022, 0.6604], ["O", "2i", 0.1227, 0.3653, 0.0828], ["O", "2i", 0.1898, 0.5485, 0.3609], ["O", "2i", 0.1981, 0.8963, 0.3137], ["O", "2i", 0.3021, 0.5568, 0.7901], ["O", "2i", 0.3647, 0.2028, 0.5633], ["O", "2i", 0.4636, 0.7384, 0.1236]], "relaxed_in": "r²SCAN", "starting_structure": "a guess, made by putting other elements into another crystal's structure, and relaxing or resizing it with learned potentials"}, "ground_state": {"method": "r²SCAN", "program": "our DFT code", "energy_above_hull_meV_per_atom": 0, "magnetic_order": "antiferromagnetic", "kind_of_order_is_decided_in_this_method": false}, "notes_on_the_results": {"notes": ["The remaining notes are on the crystal's structure and ground state.", "Without a U, the gap in r²SCAN of a compound with moments on an open d shell can be several times too narrow."]}, "run_times": {"this_property": ["Our DFT code, r²SCAN single point with density of states (42 atoms, 4×4×4 k-mesh, 392-point k-mesh for the density of states, spin-polarised): 7.5 min on 16 vCPUs (Intel Xeon)."]}}